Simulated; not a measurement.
{"film": "amorphous Ga–Zn oxide (Ga:Zn = 5:1)", "defect": "an added N₂ molecule", "series": "N₂ molecules in amorphous Ga–Zn oxide (Ga:Zn = 5:1), from site to site", "method": "Plane-wave PAW DFT in our DFT code, at the one k-point (¼, ¼, ¼) and at the film's own fixed lattice. r²SCAN found the structures, with the middle of a smooth cutoff at 330 eV in the searches and then at 540 eV. HSE06, DD-PBE0 and HISS are single points at those structures, at 510 eV. DD-PBE0 has 1/ε∞ = 0.309 of exact exchange, by the film's calculated ε∞, and HISS is a double range-separated hybrid. An even number of electrons was relaxed without spin, and then tested for a lower magnetic state in r²SCAN, but not in the hybrids. \"HSE06, relaxed\" is no single point, but has each structure converged again in HSE06. At each charge DFT relaxed starting structures about the site. Where a first round of those gave a form of the wanted sort, with an even number of electrons, a learned potential proposed more. The lowest form of that sort was taken, which needn't be the lowest in the cell. Where hops were searched, it then settled, step by step, into any lower minimum that it reaches with its charge kept, either over less than 0.2 eV or, if that minimum is no hop away, by a way no higher than its lowest hop. The film wasn't annealed about it. Only whole, neutral N₂ was searched. The first starts lay within about 3.5 Å of the chosen O, and were followed wherever they relaxed to. No dispersion correction was added, which would lower a molecule's energy in the film. Its turning and rattling are treated as harmonic vibrations, which is crude in a wide void. A hop moves the defect by over 1.5 Å, or changes which anions are bonded to each other. It keeps its charge all the way, and in r²SCAN has a barrier back of at least 0.15 eV. Ways on which the charge leaves for a band weren't aimed at, and don't count. A hop may only cross the void that it's in, and leaving that can take several times as much, so the lowest doesn't show how mobile it is. It starts beside its cell's widest void, so the barriers to leaving that are probably higher than those between narrower places. A hop's barrier is r²SCAN's highest saddle over the start, with no zero-point energy or correction for images. Where it has several, those within 0.1 eV of that one were tested too, and some lower ones, as where its prefactor is large. Its rate adds the waiting time over any of them that lengthens the wait by a quarter or more in some method. An untested one may still be the slowest. A rate is along that one way, and counts no time in any minimum but the start. A hop's end may fall further. A single hop may be undone, so these aren't the activation energies of diffusion. Climbing-image nudged elastic bands (NEBs) ran towards the likeliest neighbouring minima. A saddle was sought at each hump, and any that converged was relaxed down both sides, until saddles, or NEBs with no hump, joined the two ends, or a few rounds had run. The lowest hops found are given, with each sort of end in turn. Rates are from harmonic transition-state theory with quantum modes and no thermal expansion, times Skodje and Truhlar's tunnelling factor for a parabolic barrier. A prefactor is one saddle's rate divided by exp(−barrier/kT), so it includes the zero-point energy, which the barrier leaves out. Every method's rate has r²SCAN's prefactor, in which any other mode within 15 cm⁻¹ of zero counts as 15. The modes are the whole cell's, at the lower cutoff. Structures and charges are r²SCAN's. A way that was still unjoined after a few rounds of NEBs was dropped, unless those put it under every joined hop, in which case more were run. In, Ga and Zn count as bonded to O, F or N within 2.65, 2.35 and 2.5 Å, and to Cl within 0.35 more. Two anions are bonded within 2.1 Å, or 2.3 with Cl. A metal's count of O leaves out an added O₂. Its bond to O is broken or made if it passes that length by 0.15 Å on both sides.", "film's_making": "The film is modelled by 8 cubic, periodic and stoichiometric cells of 174 atoms, with no surface and no hydrogen of their own. A learned potential cooled each from a melt, at 10 K/ps from 1,900 to 700 K, at no pressure. r²SCAN relaxed the cells to zero pressure, though a cube keeps a shear stress of about 1 GPa, and aged them: it put a vacancy (neutral, and +2) or a proton at each O, or a hydride beside each metal atom, relaxed, undid that and relaxed again, and kept any form that was over 0.04 eV lower with no O–O or metal–metal bond. A wider search can still find lower ones. A sputtered or ALD film isn't made so, and its structure may differ.", "known_errors": "At 14 sites of seven such defects in two compositions, r²SCAN's search was repeated with about twice the starts and paths. Two, of F and Cl in an O's place, found lower starts and hadn't ended. Of the others' 14 lowest barriers, eight stayed within 0.05 eV, and six fell, by 3 to 23%, so a lower hop is often missed. Converged again in cells four times as large, in r²SCAN at the lower cutoff, 13 barriers moved by 0.06 eV (root mean square; 4% of their mean), and one of them by about 20%. Another, which moves 26 atoms, didn't converge there. At the same structures, 94 r²SCAN barriers, none of them O₂'s, differed in VASP by 0.05 eV (root mean square; 4% of their mean), and the oxide ion's by 9%. Against the RPA at the same structures, 131 barriers of F, Cl, N₂ and the oxide ion differed by 8% in r²SCAN, 4% in HSE06, 5% in DD-PBE0 and 14% in HISS (root mean squares, over their mean of 1.3 eV). These defects' prefactors weren't tested, and nor was the harmonic approximation.", "lab_check": "We know of no measured barrier or rate that is surely this defect's, so these values are unchecked.", "cell": {"atoms": "Ga60 Zn12 O102", "side_Å": 12.8, "film's_density_g/cm³": 5.2}, "site": "cell 8, site 109, an O that was chosen beside its cell's widest void", "charges": [{"charge": "0", "start": {"it_is": "an N₂ molecule", "bonds": ["N–N at 1.094 Å"], "its_anions": [{"atom": "N", "its_metals_(and_how_many_O_each_has)": "none", "Bader_charge_e": -0.09}, {"atom": "N", "its_metals_(and_how_many_O_each_has)": "none", "Bader_charge_e": 0.0}]}, "search": "12 relaxations at neighbouring places, 17 NEBs and 10 saddles, some of which may be the same", "hops": [{"hop": "N₂ moves to another place", "its_move_Å": 3.57, "saddles_on_the_way": 2, "film's_change": {"furthest_move": "N by 4.17 Å", "move_over_0.5_Å": "2 N, 2 O, 1 Zn and 1 Ga", "bonds_broken": "1 Ga–O and 1 Zn–O", "bonds_made": "3 Ga–O"}, "saddle": {"its_unstable_mode_moves_most": "N", "bonds": ["N–N at 1.096 Å"], "its_anions": [{"atom": "N", "its_metals_(and_how_many_O_each_has)": "none", "Bader_charge_e": 0.05}, {"atom": "N", "its_metals_(and_how_many_O_each_has)": "Zn at 2.22 Å (3 O)", "Bader_charge_e": -0.11}], "atoms_within_3.5_Å_of_the_moving_N_xyz": "N 0.00 0.00 0.00; N -0.69 -0.55 -0.65; Zn 1.99 -0.97 0.18; O 0.72 -2.43 0.43; O 0.01 1.46 -2.24; O 1.84 -0.94 -1.71; O -2.42 1.18 0.05; Ga -1.35 2.09 -1.18; Ga -2.39 0.15 1.69; O -2.19 -1.60 1.32; O -1.00 0.69 2.86; Ga -0.72 -2.64 1.71; Ga 1.32 0.38 -2.95; O 0.53 -1.67 2.85; O 2.40 2.51 0.42", "imaginary_wavenumber_cm⁻¹": 93}, "end": {"it_is": "an N₂ molecule", "bonds": ["N–N at 1.096 Å"], "its_anions": [{"atom": "N", "its_metals_(and_how_many_O_each_has)": "Zn at 2.45 Å (3 O)", "Bader_charge_e": -0.01}, {"atom": "N", "its_metals_(and_how_many_O_each_has)": "none", "Bader_charge_e": -0.07}]}, "end_over_the_start_eV": {"r²SCAN": 0.93, "HSE06": 0.95, "DD-PBE0": 0.9, "HISS": 0.86, "HSE06, relaxed": 0.95}, "barrier_eV": {"r²SCAN": 1.38, "HSE06": 1.41, "DD-PBE0": 1.39, "HISS": 1.42, "HSE06, relaxed": 1.41}, "barrier's_range_across_methods": {"eV": 0.04, "percent_of_their_mean": 3}, "zero-point_change_eV": 0.02, "rates": {"100 °C": {"prefactor_THz": 0.63, "log10_of_the_rate_per_second": {"r²SCAN": -6.8, "HSE06": -7.2, "DD-PBE0": -7.0, "HISS": -7.3, "HSE06, relaxed": -7.2}, "range_in_decades": 0.5}, "250 °C": {"prefactor_THz": 0.67, "log10_of_the_rate_per_second": {"r²SCAN": -1.4, "HSE06": -1.7, "DD-PBE0": -1.6, "HISS": -1.8, "HSE06, relaxed": -1.8}, "range_in_decades": 0.4}, "400 °C": {"prefactor_THz": 0.69, "log10_of_the_rate_per_second": {"r²SCAN": 1.5, "HSE06": 1.3, "DD-PBE0": 1.4, "HISS": 1.2, "HSE06, relaxed": 1.3}, "range_in_decades": 0.3}}}]}], "note_on_the_runs": "A run of rough relaxations has up to four, with the time of all and the steps of the longest.", "run_times": ["rough r²SCAN relaxations of a search, in our DFT code, 3 runs (176 atoms): 674 to 915 s each on 4 vCPUs (AMD EPYC, Intel Xeon).", "rough r²SCAN bands, with their saddles and descents, in our DFT code, 17 runs (176 atoms): 201 to 3,819 s each on 4 vCPUs (AMD EPYC, AMD EPYC 9755, Intel Xeon).", "r²SCAN saddle search and single point, in our DFT code (176 atoms): 379 s on 8 vCPUs (AMD EPYC 9755).", "single points in HSE06, DD-PBE0, HISS, with the search for lower states, in our DFT code, 2 runs (176 atoms): 38 to 59 s each on one H100.", "HSE06 saddle search and single point, in our DFT code (176 atoms): 27 s on one H100.", "r²SCAN relaxation and single point, in our DFT code (176 atoms): 299 s on 8 vCPUs (AMD EPYC 9755).", "HSE06 relaxation and single point, in our DFT code (176 atoms): 30 s on one H100.", "the whole cell's rough r²SCAN force constants, by finite differences, in our DFT code, 2 runs (176 atoms): 205 to 228 s each on one H100."]}